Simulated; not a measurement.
{"series": "Thermal ALD from Mo(N(CH3)2)4 and SiH2Cl2", "what_changes": "the film or its face", "about": "These values are gathered from the members' own records, and the series may have further members that aren't given here. A pair of members is compared in the methods that have both. The methods disagree on it if two put it in opposite orders, each by more than any stated margin, and it's otherwise too close to tell if one is within that margin. Signs are counted likewise. A percentage is null where the mean size is within the margin. Agreement between methods doesn't show that they're right.", "quantities": [{"quantity": "the lowest temperature at which the precursor by itself goes on depositing its metal, or a carbide, nitride, oxide or phosphide of it, in K", "methods_and_checks": ["Our own mean-field simulations of thermal ALD on one face of the film, every 25 °C from 50 to 650 °C, with rate constants from plane-wave DFT: rev-vdW-DF2's structures and vibrations, and each functional's single points. Doses are 10 Pa of the precursor for 2 s and 100 Pa of each co-reactant for 10 s. optB88-vdW is close kin to rev-vdW-DF2, and RPBE has no dispersion, which can give a molecule a false barrier to landing. The model has only the film's own surface and buries free carbon only where a quantity says so, so it can miss the decomposition that ends a real window. It assumes that by-products never return, so that an uphill cycle can run, that a dose of Si or B limits itself, and that just one layer of a compound film can react in a cycle, and mixes freely. It also assumes that H and a co-reactant's own species don't crowd the precursor's, though in DFT's layers they do. Many windows rest on that, so a note gives rev-vdW-DF2's value with shared crowding where it differs. Each cycle has its own list of steps, whose choice can change a carbon-bearing precursor's growth hundreds of times, and decide whether there is any. A full layer can jam, since a step's products need their whole size in it, which can give a false lack of growth. Growth can be very sensitive to those sizes: making one residue 7% smaller cut one cycle's a hundredfold, and giving fragments that differ only in H their own sizes, in place of one, moved some onsets by over 200 K, in several functionals alike. Growth counts as the film's where it's near its composition, the precursor doesn't go on depositing with its residues, and no one foreign solid stays favoured, with over one atom a nm² of its foreign elements on the face, through all the doses (in unlimited growth, the precursor's) of the last cycle, or of most of the last ones where they swing. One usually is after some dose, so a real film may be impure. Growth doesn't count as self-limited where a longer dose of the precursor, or of a co-reactant with Al or Zn, was found to raise the deposit steeply, to several layers. All four functionals put every checked deposition from a halide, a carbonyl or RuO4 too far uphill, by about half of its enthalpy's mean size, so a lack of growth, or etching, may be false even where they agree. This model missed our pass mark against published processes (70% of each outcome right, and temperatures within 50 K, better than guessing their median and 75% in order). So did an earlier version, whose cases guided its changes. It ran at its own doses, on flat faces, and is fitted to no case, but wasn't built blind to any. Growth counted, self-limited or not, at any temperature that the paper tried, unless one foreign solid stayed favoured. The figures are rev-vdW-DF2's. Its new cases are too few for a pass. Of 6 processes that grew the metal, it grew it in 3, but all of those are just old cases with one more dose. In 6 that grew an oxide or a nitride, it grew no metal, but nothing else either. For 7 precursors, its temperatures of decomposition were a mean 219 K from the published ones (42% of the absolute temperature; +162 K with its sign), or 120 K (23%; +40 K) if their carbon can become graphite, against 85 K for guessing their median. Many of the published ones are only upper bounds, and one is disputed. On the old cases, which are no test of the changes, it grew the metal in 19 of the 24 that did (RPBE in 4, and rev-vdW-DF2 in 2 if every adsorbate crowds every other), and wrongly in 3 of the 11 that didn't. It was off by 78 K (16%; +58 K) in 18 lowest reported temperatures of growth, against 47 K for guessing, and by 267 K (50%; +255 K) in 8 of decomposition, or 126 K (24%; +37 K) with graphite, against 86 K. Temperatures outside 50 to 650 °C count as those ends, and without graphite 9 of the 15 precursors didn't decompose below 650 °C. Most of the processes that grew the metal burn the ligands of Ru, Rh or Ir, and none confirms the model's growth from a chloride, or of a silicide or an aluminide. The model also missed our pass mark on published processes for Co, Cu, Ni, Pt, W and four nitrides, with no silicide or aluminide among them. They were listed beforehand, but the model was then changed after runs on closely related cycles, and a few weren't calculated. In rev-vdW-DF2 it grew the metal in 13 of 15 that did (7 if every adsorbate crowds every other, and 4 in RPBE), though two of those were only a Cu precursor's own decomposition. The count stayed at 13 until more of nitrogen's steps were added, which made it 14, but that came after these results had been seen, so the gain is no test. It grew the metal in just 2 of 12 more that had been set aside as poorer tests. It grew a conducting nitride in 2 of 10 that did, and only from 450 °C. Of 28 that gave an oxide, another nitride or nothing, it wrongly grew the conductor in 11 (4 with that crowding), and nothing in 14. With O₂ or O₃ as the only co-reactant, all 12 processes of Co, Cu, Ni and W really gave oxides, but it gave the metal in 7. It was off by a mean 122 K (23% of the absolute temperature; +89 K with its sign) in 11 lowest reported temperatures of growth, most of all on the nitrides, against 79 K for guessing their median. In 11 temperatures of decomposition, many only bounds and none on Cu or Ni, it was off by 264 K (51%; +264 K), or 135 K (26%; +84 K) with graphite, against 66 K. Those figures count as 650 °C the 2 that didn't grow below that, and the 7 that didn't decompose (1 with graphite)."], "members": [{"member": "Mo₃Si(110)", "note": "No temperature can be given in RPBE. Any metal from the precursor by itself grows at this compound face's rates, though it would soon cover the face, so such growth may be false. At 150 °C in optB88-vdW the deposit rises in step with the precursor's dose, though the precursor alone deposits almost nothing. That run has only the shared steps, and may crowd the precursor's own O, N or Si differently, so either result may be false. The precursor's carbon has no sink in the model's main runs, so any that stays shuts the face, and limits the growth by assumption. A lack of deposition by the precursor alone, or a window's upper end, is therefore no sign that it's stable. In the other limit, if its carbon can also become graphite with no barrier, which may be too easy, the precursor alone first goes on depositing at 100 °C in rev-vdW-DF2. Only bare C atoms and chains become graphite, so any other fragments can jam the face, and delay that by over 100 K.", "rev-vdW-DF2": 398.0, "r²SCAN+rVV10": 473.0, "optB88-vdW": 448.0}, {"member": "Mo₅Si₃(110)", "note": "No temperature can be given in RPBE. Any metal from the precursor by itself grows at this compound face's rates, though it would soon cover the face, so such growth may be false. The precursor's carbon has no sink in the model's main runs, so any that stays shuts the face, and limits the growth by assumption. A lack of deposition by the precursor alone, or a window's upper end, is therefore no sign that it's stable. In the other limit, if its carbon can also become graphite with no barrier, which may be too easy, the precursor alone first goes on depositing at 200 °C in rev-vdW-DF2. Only bare C atoms and chains become graphite, so any other fragments can jam the face, and delay that by over 100 K.", "rev-vdW-DF2": 473.0, "r²SCAN+rVV10": 498.0, "optB88-vdW": 473.0}], "agreement": {"margin": 25.0, "all methods": {"on_each_member's_sign": {"agree": 2, "disagree": 0}, "on_each_pair's_order": {"agree": 0, "disagree": 0, "too_close_to_tell": 1}}, "r²SCAN+rVV10 against rev-vdW-DF2": {"on_each_member's_sign": {"agree": 2, "disagree": 0}, "on_each_pair's_order": {"agree": 0, "disagree": 0, "too_close_to_tell": 1}, "mean_difference": 50.0, "mean_absolute_difference_as_percent_of_the_mean_size": 11.5, "mean_absolute_difference_in_changes_between_members_as_percent_of_their_mean_size": 66.7}, "optB88-vdW against rev-vdW-DF2": {"on_each_member's_sign": {"agree": 2, "disagree": 0}, "on_each_pair's_order": {"agree": 0, "disagree": 0, "too_close_to_tell": 1}, "mean_difference": 25.0, "mean_absolute_difference_as_percent_of_the_mean_size": 5.7, "mean_absolute_difference_in_changes_between_members_as_percent_of_their_mean_size": 66.7}}}, {"quantity": "the lowest temperature at which one dose of the precursor by itself leaves a C atom a nm² in broken ligands, in K", "methods_and_checks": ["Our own mean-field simulations of thermal ALD on one face of the film, every 25 °C from 50 to 650 °C, with rate constants from plane-wave DFT: rev-vdW-DF2's structures and vibrations, and each functional's single points. Doses are 10 Pa of the precursor for 2 s and 100 Pa of each co-reactant for 10 s. optB88-vdW is close kin to rev-vdW-DF2, and RPBE has no dispersion, which can give a molecule a false barrier to landing. The model has only the film's own surface and buries free carbon only where a quantity says so, so it can miss the decomposition that ends a real window. It assumes that by-products never return, so that an uphill cycle can run, that a dose of Si or B limits itself, and that just one layer of a compound film can react in a cycle, and mixes freely. It also assumes that H and a co-reactant's own species don't crowd the precursor's, though in DFT's layers they do. Many windows rest on that, so a note gives rev-vdW-DF2's value with shared crowding where it differs. Each cycle has its own list of steps, whose choice can change a carbon-bearing precursor's growth hundreds of times, and decide whether there is any. A full layer can jam, since a step's products need their whole size in it, which can give a false lack of growth. Growth can be very sensitive to those sizes: making one residue 7% smaller cut one cycle's a hundredfold, and giving fragments that differ only in H their own sizes, in place of one, moved some onsets by over 200 K, in several functionals alike. Growth counts as the film's where it's near its composition, the precursor doesn't go on depositing with its residues, and no one foreign solid stays favoured, with over one atom a nm² of its foreign elements on the face, through all the doses (in unlimited growth, the precursor's) of the last cycle, or of most of the last ones where they swing. One usually is after some dose, so a real film may be impure. Growth doesn't count as self-limited where a longer dose of the precursor, or of a co-reactant with Al or Zn, was found to raise the deposit steeply, to several layers. All four functionals put every checked deposition from a halide, a carbonyl or RuO4 too far uphill, by about half of its enthalpy's mean size, so a lack of growth, or etching, may be false even where they agree. This model missed our pass mark against published processes (70% of each outcome right, and temperatures within 50 K, better than guessing their median and 75% in order). So did an earlier version, whose cases guided its changes. It ran at its own doses, on flat faces, and is fitted to no case, but wasn't built blind to any. Growth counted, self-limited or not, at any temperature that the paper tried, unless one foreign solid stayed favoured. The figures are rev-vdW-DF2's. Its new cases are too few for a pass. Of 6 processes that grew the metal, it grew it in 3, but all of those are just old cases with one more dose. In 6 that grew an oxide or a nitride, it grew no metal, but nothing else either. For 7 precursors, its temperatures of decomposition were a mean 219 K from the published ones (42% of the absolute temperature; +162 K with its sign), or 120 K (23%; +40 K) if their carbon can become graphite, against 85 K for guessing their median. Many of the published ones are only upper bounds, and one is disputed. On the old cases, which are no test of the changes, it grew the metal in 19 of the 24 that did (RPBE in 4, and rev-vdW-DF2 in 2 if every adsorbate crowds every other), and wrongly in 3 of the 11 that didn't. It was off by 78 K (16%; +58 K) in 18 lowest reported temperatures of growth, against 47 K for guessing, and by 267 K (50%; +255 K) in 8 of decomposition, or 126 K (24%; +37 K) with graphite, against 86 K. Temperatures outside 50 to 650 °C count as those ends, and without graphite 9 of the 15 precursors didn't decompose below 650 °C. Most of the processes that grew the metal burn the ligands of Ru, Rh or Ir, and none confirms the model's growth from a chloride, or of a silicide or an aluminide. The model also missed our pass mark on published processes for Co, Cu, Ni, Pt, W and four nitrides, with no silicide or aluminide among them. They were listed beforehand, but the model was then changed after runs on closely related cycles, and a few weren't calculated. In rev-vdW-DF2 it grew the metal in 13 of 15 that did (7 if every adsorbate crowds every other, and 4 in RPBE), though two of those were only a Cu precursor's own decomposition. The count stayed at 13 until more of nitrogen's steps were added, which made it 14, but that came after these results had been seen, so the gain is no test. It grew the metal in just 2 of 12 more that had been set aside as poorer tests. It grew a conducting nitride in 2 of 10 that did, and only from 450 °C. Of 28 that gave an oxide, another nitride or nothing, it wrongly grew the conductor in 11 (4 with that crowding), and nothing in 14. With O₂ or O₃ as the only co-reactant, all 12 processes of Co, Cu, Ni and W really gave oxides, but it gave the metal in 7. It was off by a mean 122 K (23% of the absolute temperature; +89 K with its sign) in 11 lowest reported temperatures of growth, most of all on the nitrides, against 79 K for guessing their median. In 11 temperatures of decomposition, many only bounds and none on Cu or Ni, it was off by 264 K (51%; +264 K), or 135 K (26%; +84 K) with graphite, against 66 K. Those figures count as 650 °C the 2 that didn't grow below that, and the 7 that didn't decompose (1 with graphite)."], "members": [{"member": "Mo₃Si(110)", "note": "None up to 923 K in RPBE. Perhaps lower in rev-vdW-DF2, r²SCAN+rVV10 and optB88-vdW. Any metal from the precursor by itself grows at this compound face's rates, though it would soon cover the face, so such growth may be false. At 150 °C in optB88-vdW the deposit rises in step with the precursor's dose, though the precursor alone deposits almost nothing. That run has only the shared steps, and may crowd the precursor's own O, N or Si differently, so either result may be false. The precursor's carbon has no sink in the model's main runs, so any that stays shuts the face, and limits the growth by assumption. A lack of deposition by the precursor alone, or a window's upper end, is therefore no sign that it's stable. In the other limit, if its carbon can also become graphite with no barrier, which may be too easy, the precursor alone first goes on depositing at 100 °C in rev-vdW-DF2. Only bare C atoms and chains become graphite, so any other fragments can jam the face, and delay that by over 100 K.", "rev-vdW-DF2": 323.0, "r²SCAN+rVV10": 323.0, "optB88-vdW": 323.0}, {"member": "Mo₅Si₃(110)", "note": "None up to 923 K in RPBE. Perhaps lower in rev-vdW-DF2, r²SCAN+rVV10 and optB88-vdW. Any metal from the precursor by itself grows at this compound face's rates, though it would soon cover the face, so such growth may be false. The precursor's carbon has no sink in the model's main runs, so any that stays shuts the face, and limits the growth by assumption. A lack of deposition by the precursor alone, or a window's upper end, is therefore no sign that it's stable. In the other limit, if its carbon can also become graphite with no barrier, which may be too easy, the precursor alone first goes on depositing at 200 °C in rev-vdW-DF2. Only bare C atoms and chains become graphite, so any other fragments can jam the face, and delay that by over 100 K.", "rev-vdW-DF2": 323.0, "r²SCAN+rVV10": 323.0, "optB88-vdW": 323.0}], "agreement": {"margin": 25.0, "all methods": {"on_each_member's_sign": {"agree": 2, "disagree": 0}, "on_each_pair's_order": {"agree": 0, "disagree": 0, "too_close_to_tell": 1}}, "r²SCAN+rVV10 against rev-vdW-DF2": {"on_each_member's_sign": {"agree": 2, "disagree": 0}, "on_each_pair's_order": {"agree": 0, "disagree": 0, "too_close_to_tell": 1}, "mean_difference": 0.0, "mean_absolute_difference_as_percent_of_the_mean_size": 0.0, "mean_absolute_difference_in_changes_between_members_as_percent_of_their_mean_size": null}, "optB88-vdW against rev-vdW-DF2": {"on_each_member's_sign": {"agree": 2, "disagree": 0}, "on_each_pair's_order": {"agree": 0, "disagree": 0, "too_close_to_tell": 1}, "mean_difference": 0.0, "mean_absolute_difference_as_percent_of_the_mean_size": 0.0, "mean_absolute_difference_in_changes_between_members_as_percent_of_their_mean_size": null}}}, {"quantity": "the lowest temperature at which the precursor by itself goes on depositing if its carbon can also become graphite with no barrier, in K", "methods_and_checks": ["Our own mean-field simulations of thermal ALD on one face of the film, every 25 °C from 50 to 650 °C, with rate constants from plane-wave DFT: rev-vdW-DF2's structures and vibrations, and each functional's single points. Doses are 10 Pa of the precursor for 2 s and 100 Pa of each co-reactant for 10 s. optB88-vdW is close kin to rev-vdW-DF2, and RPBE has no dispersion, which can give a molecule a false barrier to landing. The model has only the film's own surface and buries free carbon only where a quantity says so, so it can miss the decomposition that ends a real window. It assumes that by-products never return, so that an uphill cycle can run, that a dose of Si or B limits itself, and that just one layer of a compound film can react in a cycle, and mixes freely. It also assumes that H and a co-reactant's own species don't crowd the precursor's, though in DFT's layers they do. Many windows rest on that, so a note gives rev-vdW-DF2's value with shared crowding where it differs. Each cycle has its own list of steps, whose choice can change a carbon-bearing precursor's growth hundreds of times, and decide whether there is any. A full layer can jam, since a step's products need their whole size in it, which can give a false lack of growth. Growth can be very sensitive to those sizes: making one residue 7% smaller cut one cycle's a hundredfold, and giving fragments that differ only in H their own sizes, in place of one, moved some onsets by over 200 K, in several functionals alike. Growth counts as the film's where it's near its composition, the precursor doesn't go on depositing with its residues, and no one foreign solid stays favoured, with over one atom a nm² of its foreign elements on the face, through all the doses (in unlimited growth, the precursor's) of the last cycle, or of most of the last ones where they swing. One usually is after some dose, so a real film may be impure. Growth doesn't count as self-limited where a longer dose of the precursor, or of a co-reactant with Al or Zn, was found to raise the deposit steeply, to several layers. All four functionals put every checked deposition from a halide, a carbonyl or RuO4 too far uphill, by about half of its enthalpy's mean size, so a lack of growth, or etching, may be false even where they agree. This model missed our pass mark against published processes (70% of each outcome right, and temperatures within 50 K, better than guessing their median and 75% in order). So did an earlier version, whose cases guided its changes. It ran at its own doses, on flat faces, and is fitted to no case, but wasn't built blind to any. Growth counted, self-limited or not, at any temperature that the paper tried, unless one foreign solid stayed favoured. The figures are rev-vdW-DF2's. Its new cases are too few for a pass. Of 6 processes that grew the metal, it grew it in 3, but all of those are just old cases with one more dose. In 6 that grew an oxide or a nitride, it grew no metal, but nothing else either. For 7 precursors, its temperatures of decomposition were a mean 219 K from the published ones (42% of the absolute temperature; +162 K with its sign), or 120 K (23%; +40 K) if their carbon can become graphite, against 85 K for guessing their median. Many of the published ones are only upper bounds, and one is disputed. On the old cases, which are no test of the changes, it grew the metal in 19 of the 24 that did (RPBE in 4, and rev-vdW-DF2 in 2 if every adsorbate crowds every other), and wrongly in 3 of the 11 that didn't. It was off by 78 K (16%; +58 K) in 18 lowest reported temperatures of growth, against 47 K for guessing, and by 267 K (50%; +255 K) in 8 of decomposition, or 126 K (24%; +37 K) with graphite, against 86 K. Temperatures outside 50 to 650 °C count as those ends, and without graphite 9 of the 15 precursors didn't decompose below 650 °C. Most of the processes that grew the metal burn the ligands of Ru, Rh or Ir, and none confirms the model's growth from a chloride, or of a silicide or an aluminide. The model also missed our pass mark on published processes for Co, Cu, Ni, Pt, W and four nitrides, with no silicide or aluminide among them. They were listed beforehand, but the model was then changed after runs on closely related cycles, and a few weren't calculated. In rev-vdW-DF2 it grew the metal in 13 of 15 that did (7 if every adsorbate crowds every other, and 4 in RPBE), though two of those were only a Cu precursor's own decomposition. The count stayed at 13 until more of nitrogen's steps were added, which made it 14, but that came after these results had been seen, so the gain is no test. It grew the metal in just 2 of 12 more that had been set aside as poorer tests. It grew a conducting nitride in 2 of 10 that did, and only from 450 °C. Of 28 that gave an oxide, another nitride or nothing, it wrongly grew the conductor in 11 (4 with that crowding), and nothing in 14. With O₂ or O₃ as the only co-reactant, all 12 processes of Co, Cu, Ni and W really gave oxides, but it gave the metal in 7. It was off by a mean 122 K (23% of the absolute temperature; +89 K with its sign) in 11 lowest reported temperatures of growth, most of all on the nitrides, against 79 K for guessing their median. In 11 temperatures of decomposition, many only bounds and none on Cu or Ni, it was off by 264 K (51%; +264 K), or 135 K (26%; +84 K) with graphite, against 66 K. Those figures count as 650 °C the 2 that didn't grow below that, and the 7 that didn't decompose (1 with graphite)."], "members": [{"member": "Mo₃Si(110)", "note": "No temperature can be given in RPBE. With shared crowding, 423 K. Any metal from the precursor by itself grows at this compound face's rates, though it would soon cover the face, so such growth may be false. At 150 °C in optB88-vdW the deposit rises in step with the precursor's dose, though the precursor alone deposits almost nothing. That run has only the shared steps, and may crowd the precursor's own O, N or Si differently, so either result may be false. The precursor's carbon has no sink in the model's main runs, so any that stays shuts the face, and limits the growth by assumption. A lack of deposition by the precursor alone, or a window's upper end, is therefore no sign that it's stable. In the other limit, if its carbon can also become graphite with no barrier, which may be too easy, the precursor alone first goes on depositing at 100 °C in rev-vdW-DF2. Only bare C atoms and chains become graphite, so any other fragments can jam the face, and delay that by over 100 K.", "rev-vdW-DF2": 373.0, "r²SCAN+rVV10": 448.0, "optB88-vdW": 373.0}, {"member": "Mo₅Si₃(110)", "note": "No temperature can be given in RPBE. Any metal from the precursor by itself grows at this compound face's rates, though it would soon cover the face, so such growth may be false. The precursor's carbon has no sink in the model's main runs, so any that stays shuts the face, and limits the growth by assumption. A lack of deposition by the precursor alone, or a window's upper end, is therefore no sign that it's stable. In the other limit, if its carbon can also become graphite with no barrier, which may be too easy, the precursor alone first goes on depositing at 200 °C in rev-vdW-DF2. Only bare C atoms and chains become graphite, so any other fragments can jam the face, and delay that by over 100 K.", "rev-vdW-DF2": 473.0, "r²SCAN+rVV10": 498.0, "optB88-vdW": 473.0}], "agreement": {"margin": 25.0, "all methods": {"on_each_member's_sign": {"agree": 2, "disagree": 0}, "on_each_pair's_order": {"agree": 1, "disagree": 0}}, "r²SCAN+rVV10 against rev-vdW-DF2": {"on_each_member's_sign": {"agree": 2, "disagree": 0}, "on_each_pair's_order": {"agree": 1, "disagree": 0}, "mean_difference": 50.0, "mean_absolute_difference_as_percent_of_the_mean_size": 11.8, "mean_absolute_difference_in_changes_between_members_as_percent_of_their_mean_size": 50.0}, "optB88-vdW against rev-vdW-DF2": {"on_each_member's_sign": {"agree": 2, "disagree": 0}, "on_each_pair's_order": {"agree": 1, "disagree": 0}, "mean_difference": 0.0, "mean_absolute_difference_as_percent_of_the_mean_size": 0.0, "mean_absolute_difference_in_changes_between_members_as_percent_of_their_mean_size": 0.0}}}, {"quantity": "the width of the film's window of self-limited growth up to 400 °C, in K (25 for each temperature in it)", "methods_and_checks": ["Our own mean-field simulations of thermal ALD on one face of the film, every 25 °C from 50 to 650 °C, with rate constants from plane-wave DFT: rev-vdW-DF2's structures and vibrations, and each functional's single points. Doses are 10 Pa of the precursor for 2 s and 100 Pa of each co-reactant for 10 s. optB88-vdW is close kin to rev-vdW-DF2, and RPBE has no dispersion, which can give a molecule a false barrier to landing. The model has only the film's own surface and buries free carbon only where a quantity says so, so it can miss the decomposition that ends a real window. It assumes that by-products never return, so that an uphill cycle can run, that a dose of Si or B limits itself, and that just one layer of a compound film can react in a cycle, and mixes freely. It also assumes that H and a co-reactant's own species don't crowd the precursor's, though in DFT's layers they do. Many windows rest on that, so a note gives rev-vdW-DF2's value with shared crowding where it differs. Each cycle has its own list of steps, whose choice can change a carbon-bearing precursor's growth hundreds of times, and decide whether there is any. A full layer can jam, since a step's products need their whole size in it, which can give a false lack of growth. Growth can be very sensitive to those sizes: making one residue 7% smaller cut one cycle's a hundredfold, and giving fragments that differ only in H their own sizes, in place of one, moved some onsets by over 200 K, in several functionals alike. Growth counts as the film's where it's near its composition, the precursor doesn't go on depositing with its residues, and no one foreign solid stays favoured, with over one atom a nm² of its foreign elements on the face, through all the doses (in unlimited growth, the precursor's) of the last cycle, or of most of the last ones where they swing. One usually is after some dose, so a real film may be impure. Growth doesn't count as self-limited where a longer dose of the precursor, or of a co-reactant with Al or Zn, was found to raise the deposit steeply, to several layers. All four functionals put every checked deposition from a halide, a carbonyl or RuO4 too far uphill, by about half of its enthalpy's mean size, so a lack of growth, or etching, may be false even where they agree. This model missed our pass mark against published processes (70% of each outcome right, and temperatures within 50 K, better than guessing their median and 75% in order). So did an earlier version, whose cases guided its changes. It ran at its own doses, on flat faces, and is fitted to no case, but wasn't built blind to any. Growth counted, self-limited or not, at any temperature that the paper tried, unless one foreign solid stayed favoured. The figures are rev-vdW-DF2's. Its new cases are too few for a pass. Of 6 processes that grew the metal, it grew it in 3, but all of those are just old cases with one more dose. In 6 that grew an oxide or a nitride, it grew no metal, but nothing else either. For 7 precursors, its temperatures of decomposition were a mean 219 K from the published ones (42% of the absolute temperature; +162 K with its sign), or 120 K (23%; +40 K) if their carbon can become graphite, against 85 K for guessing their median. Many of the published ones are only upper bounds, and one is disputed. On the old cases, which are no test of the changes, it grew the metal in 19 of the 24 that did (RPBE in 4, and rev-vdW-DF2 in 2 if every adsorbate crowds every other), and wrongly in 3 of the 11 that didn't. It was off by 78 K (16%; +58 K) in 18 lowest reported temperatures of growth, against 47 K for guessing, and by 267 K (50%; +255 K) in 8 of decomposition, or 126 K (24%; +37 K) with graphite, against 86 K. Temperatures outside 50 to 650 °C count as those ends, and without graphite 9 of the 15 precursors didn't decompose below 650 °C. Most of the processes that grew the metal burn the ligands of Ru, Rh or Ir, and none confirms the model's growth from a chloride, or of a silicide or an aluminide. The model also missed our pass mark on published processes for Co, Cu, Ni, Pt, W and four nitrides, with no silicide or aluminide among them. They were listed beforehand, but the model was then changed after runs on closely related cycles, and a few weren't calculated. In rev-vdW-DF2 it grew the metal in 13 of 15 that did (7 if every adsorbate crowds every other, and 4 in RPBE), though two of those were only a Cu precursor's own decomposition. The count stayed at 13 until more of nitrogen's steps were added, which made it 14, but that came after these results had been seen, so the gain is no test. It grew the metal in just 2 of 12 more that had been set aside as poorer tests. It grew a conducting nitride in 2 of 10 that did, and only from 450 °C. Of 28 that gave an oxide, another nitride or nothing, it wrongly grew the conductor in 11 (4 with that crowding), and nothing in 14. With O₂ or O₃ as the only co-reactant, all 12 processes of Co, Cu, Ni and W really gave oxides, but it gave the metal in 7. It was off by a mean 122 K (23% of the absolute temperature; +89 K with its sign) in 11 lowest reported temperatures of growth, most of all on the nitrides, against 79 K for guessing their median. In 11 temperatures of decomposition, many only bounds and none on Cu or Ni, it was off by 264 K (51%; +264 K), or 135 K (26%; +84 K) with graphite, against 66 K. Those figures count as 650 °C the 2 that didn't grow below that, and the 7 that didn't decompose (1 with graphite)."], "members": [{"member": "Mo₃Si(110)", "note": "Any metal from the precursor by itself grows at this compound face's rates, though it would soon cover the face, so such growth may be false. At 150 °C in optB88-vdW the deposit rises in step with the precursor's dose, though the precursor alone deposits almost nothing. That run has only the shared steps, and may crowd the precursor's own O, N or Si differently, so either result may be false. The precursor's carbon has no sink in the model's main runs, so any that stays shuts the face, and limits the growth by assumption. A lack of deposition by the precursor alone, or a window's upper end, is therefore no sign that it's stable. In the other limit, if its carbon can also become graphite with no barrier, which may be too easy, the precursor alone first goes on depositing at 100 °C in rev-vdW-DF2. Only bare C atoms and chains become graphite, so any other fragments can jam the face, and delay that by over 100 K. Growth counts as self-limited at 125 and 275 to 375 °C in optB88-vdW, though it's unlimited at a lower temperature. Only thresholds tell the two apart, so it may still rise in step with the dose.", "rev-vdW-DF2": 0.0, "r²SCAN+rVV10": 0.0, "optB88-vdW": 0.0, "RPBE": 0.0}, {"member": "Mo₅Si₃(110)", "note": "Any metal from the precursor by itself grows at this compound face's rates, though it would soon cover the face, so such growth may be false. The precursor's carbon has no sink in the model's main runs, so any that stays shuts the face, and limits the growth by assumption. A lack of deposition by the precursor alone, or a window's upper end, is therefore no sign that it's stable. In the other limit, if its carbon can also become graphite with no barrier, which may be too easy, the precursor alone first goes on depositing at 200 °C in rev-vdW-DF2. Only bare C atoms and chains become graphite, so any other fragments can jam the face, and delay that by over 100 K. In rev-vdW-DF2 at 325 to 350 °C a dose converts or removes nearly all of the main solid in the one layer within reach, so with a deeper reach it might go on.", "rev-vdW-DF2": 0.0, "r²SCAN+rVV10": 0.0, "optB88-vdW": 0.0, "RPBE": 0.0}], "agreement": {"margin": 25.0, "all methods but RPBE": {"on_each_member's_sign": {"agree": 0, "disagree": 0, "too_close_to_tell": 2}, "on_each_pair's_order": {"agree": 0, "disagree": 0, "too_close_to_tell": 1}}, "all methods": {"on_each_member's_sign": {"agree": 0, "disagree": 0, "too_close_to_tell": 2}, "on_each_pair's_order": {"agree": 0, "disagree": 0, "too_close_to_tell": 1}}, "r²SCAN+rVV10 against rev-vdW-DF2": {"on_each_member's_sign": {"agree": 0, "disagree": 0, "too_close_to_tell": 2}, "on_each_pair's_order": {"agree": 0, "disagree": 0, "too_close_to_tell": 1}, "mean_difference": 0.0, "mean_absolute_difference_as_percent_of_the_mean_size": null, "mean_absolute_difference_in_changes_between_members_as_percent_of_their_mean_size": null}, "optB88-vdW against rev-vdW-DF2": {"on_each_member's_sign": {"agree": 0, "disagree": 0, "too_close_to_tell": 2}, "on_each_pair's_order": {"agree": 0, "disagree": 0, "too_close_to_tell": 1}, "mean_difference": 0.0, "mean_absolute_difference_as_percent_of_the_mean_size": null, "mean_absolute_difference_in_changes_between_members_as_percent_of_their_mean_size": null}, "RPBE against rev-vdW-DF2": {"on_each_member's_sign": {"agree": 0, "disagree": 0, "too_close_to_tell": 2}, "on_each_pair's_order": {"agree": 0, "disagree": 0, "too_close_to_tell": 1}, "mean_difference": 0.0, "mean_absolute_difference_as_percent_of_the_mean_size": null, "mean_absolute_difference_in_changes_between_members_as_percent_of_their_mean_size": null}}}]}